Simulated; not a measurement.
{"series": "W clusters on bare β-Si₃N₄(0001)", "what_changes": "the number of atoms", "about": "These values are gathered from the members' own records, and the series may have further members that aren't given here. A pair of members is compared in the methods that have both. The methods disagree on it if two put it in opposite orders, each by more than any stated margin, and it's otherwise too close to tell if one is within that margin. Signs are counted likewise. A percentage is null where the mean size is within the margin. Agreement between methods doesn't show that they're right.", "quantities": [{"quantity": "heaped less flat, for the whole cluster (positive if flat is lower), in eV", "methods_and_checks": ["Slab DFT in our DFT code, on the lowest flat and heaped clusters that a search with learned potentials and DFT found. Each semilocal method relaxed those, and any hybrid's or VASP's values are single points. A positive binding is a gain. One that breaks or much stretches a bond of the slab counts as reacted, and is used only where no other was found, or where most clusters react. A cluster is heaped if an atom sits on top of others, or stands over 1.2 Å above one and clearly further from the slab, so an upright one counts. Any other is called flat, and can be tilted, puckered or even three-dimensional. Either may be a saddle. This method missed our own marks against measurements. In r²SCAN+rVV10, dimers' binding on metals had a median error of 47% (0.09 eV; always guessing the measured median gives 34%), too strong in 6 of 14, with the right sign in 10 of 11 changes over 0.1 eV. Lone atoms' binding, nearly all on metals, had a median error of 26% (0.53 eV; always guessing the measured median gives 15%), too strong in 21 of 26, with the right sign in 48 of 62 changes over 0.1 eV. Whether the flat cluster of six is the lower gave the observed wetting in 50 of 59 pairs, and wrongly said 'wets' in 9 and 'does not wet' in 0, while guessing that metals alone are wetted gets 50. No nitride, silica or passivated face was among these. The search can miss a form's lowest cluster, and the slab, its mesh or a sheet's cell can be too small. A search of twice the effort from another seed, on 25 random pairs whose surface mostly stays intact, ended over 0.1 eV lower for 8 of 129 structures and as much higher for 1 (by at most 1.2 eV, or 11% of that one's binding against free atoms). It found 6 forms that the first hadn't, and missed 3. With a denser mesh (and a metal one layer thicker) or a wider sheet, the binding per atom of 12 clusters of four against free atoms moved by at most 0.09 eV (2%). Heaped less flat moved by at most 0.11 eV (10% of its mean size), but for one case whose new search missed the lowest heap, by 2.0 eV."], "members": [{"member": "2 atoms", "note": "Its flat form's atoms differ in height by 1.3 Å, so that form isn't a level layer. Its heaped form reaches 1.2 Å deeper than the flat one, into the surface or a hollow of it, and so isn't a mound on top. Its own record lists doubts.", "r²SCAN+rVV10": 0.25, "PBEsol": -0.34, "rev-vdW-DF2": -0.22, "HSE06+D3(BJ)": 0.1}, {"member": "3 atoms", "note": "Its heaped form reaches 1.5 Å deeper than the flat one, into the surface or a hollow of it, and so isn't a mound on top. Its own record lists doubts.", "r²SCAN+rVV10": 0.89, "PBEsol": 0.52, "rev-vdW-DF2": 0.59}, {"member": "4 atoms", "note": "Its flat form's atoms differ in height by 1.1 Å, so that form isn't a level layer. Its own record lists doubts.", "r²SCAN+rVV10": -0.48, "PBEsol": -0.64, "rev-vdW-DF2": -0.7, "HSE06+D3(BJ)": -0.6}, {"member": "5 atoms", "note": "Its flat form's atoms differ in height by 1.1 Å, so that form isn't a level layer. Its own record lists doubts.", "r²SCAN+rVV10": 0.73, "PBEsol": 0.0, "rev-vdW-DF2": 0.27}, {"member": "6 atoms", "note": "Its flat form's atoms differ in height by 1.6 Å, so that form isn't a level layer. Its own record lists doubts.", "r²SCAN+rVV10": -0.47, "PBEsol": -0.55, "rev-vdW-DF2": -0.31, "HSE06+D3(BJ)": -0.65}], "agreement": {"margin": 0.05, "all methods": {"on_each_member's_sign": {"agree": 3, "disagree": 1, "too_close_to_tell": 1}, "on_each_pair's_order": {"agree": 9, "disagree": 0, "too_close_to_tell": 1}}, "PBEsol against r²SCAN+rVV10": {"on_each_member's_sign": {"agree": 3, "disagree": 1, "too_close_to_tell": 1}, "on_each_pair's_order": {"agree": 9, "disagree": 0, "too_close_to_tell": 1}, "mean_difference": -0.386, "mean_absolute_difference_as_percent_of_the_mean_size": 68.4, "mean_absolute_difference_in_changes_between_members_as_percent_of_their_mean_size": 43.9}, "rev-vdW-DF2 against r²SCAN+rVV10": {"on_each_member's_sign": {"agree": 4, "disagree": 1}, "on_each_pair's_order": {"agree": 9, "disagree": 0, "too_close_to_tell": 1}, "mean_difference": -0.258, "mean_absolute_difference_as_percent_of_the_mean_size": 57.1, "mean_absolute_difference_in_changes_between_members_as_percent_of_their_mean_size": 38.1}, "HSE06+D3(BJ) against r²SCAN+rVV10": {"on_each_member's_sign": {"agree": 3, "disagree": 0}, "on_each_pair's_order": {"agree": 2, "disagree": 0, "too_close_to_tell": 1}, "mean_difference": -0.15, "mean_absolute_difference_as_percent_of_the_mean_size": 37.5, "mean_absolute_difference_in_changes_between_members_as_percent_of_their_mean_size": 8.2}}}, {"quantity": "binding of the last atom, against a lone adatom, in eV", "methods_and_checks": ["Slab DFT in our DFT code, on the lowest flat and heaped clusters that a search with learned potentials and DFT found. Each semilocal method relaxed those, and any hybrid's or VASP's values are single points. A positive binding is a gain. One that breaks or much stretches a bond of the slab counts as reacted, and is used only where no other was found, or where most clusters react. A cluster is heaped if an atom sits on top of others, or stands over 1.2 Å above one and clearly further from the slab, so an upright one counts. Any other is called flat, and can be tilted, puckered or even three-dimensional. Either may be a saddle. This method missed our own marks against measurements. In r²SCAN+rVV10, dimers' binding on metals had a median error of 47% (0.09 eV; always guessing the measured median gives 34%), too strong in 6 of 14, with the right sign in 10 of 11 changes over 0.1 eV. Lone atoms' binding, nearly all on metals, had a median error of 26% (0.53 eV; always guessing the measured median gives 15%), too strong in 21 of 26, with the right sign in 48 of 62 changes over 0.1 eV. Whether the flat cluster of six is the lower gave the observed wetting in 50 of 59 pairs, and wrongly said 'wets' in 9 and 'does not wet' in 0, while guessing that metals alone are wetted gets 50. No nitride, silica or passivated face was among these. The search can miss a form's lowest cluster, and the slab, its mesh or a sheet's cell can be too small. A search of twice the effort from another seed, on 25 random pairs whose surface mostly stays intact, ended over 0.1 eV lower for 8 of 129 structures and as much higher for 1 (by at most 1.2 eV, or 11% of that one's binding against free atoms). It found 6 forms that the first hadn't, and missed 3. With a denser mesh (and a metal one layer thicker) or a wider sheet, the binding per atom of 12 clusters of four against free atoms moved by at most 0.09 eV (2%). Heaped less flat moved by at most 0.11 eV (10% of its mean size), but for one case whose new search missed the lowest heap, by 2.0 eV."], "members": [{"member": "2 atoms", "note": "Its flat form's atoms differ in height by 1.3 Å, so that form isn't a level layer. Its heaped form reaches 1.2 Å deeper than the flat one, into the surface or a hollow of it, and so isn't a mound on top. Its own record lists doubts.", "r²SCAN+rVV10": 0.01, "PBEsol": 0.56, "rev-vdW-DF2": 0.46, "HSE06+D3(BJ)": -0.31}, {"member": "3 atoms", "note": "Its heaped form reaches 1.5 Å deeper than the flat one, into the surface or a hollow of it, and so isn't a mound on top. Its own record lists doubts.", "r²SCAN+rVV10": 0.39, "PBEsol": 0.02, "rev-vdW-DF2": 0.26}, {"member": "4 atoms", "note": "Its flat form's atoms differ in height by 1.1 Å, so that form isn't a level layer. Its own record lists doubts.", "r²SCAN+rVV10": -0.71, "PBEsol": -0.37, "rev-vdW-DF2": -0.23}, {"member": "5 atoms", "note": "Its flat form's atoms differ in height by 1.1 Å, so that form isn't a level layer. Its own record lists doubts.", "r²SCAN+rVV10": -0.19, "PBEsol": -0.36, "rev-vdW-DF2": -0.29}, {"member": "6 atoms", "note": "Its flat form's atoms differ in height by 1.6 Å, so that form isn't a level layer. Its own record lists doubts.", "r²SCAN+rVV10": -0.62, "PBEsol": -0.07, "rev-vdW-DF2": -0.27}], "agreement": {"margin": 0.05, "all methods": {"on_each_member's_sign": {"agree": 3, "disagree": 1, "too_close_to_tell": 1}, "on_each_pair's_order": {"agree": 6, "disagree": 3, "too_close_to_tell": 1}}, "PBEsol against r²SCAN+rVV10": {"on_each_member's_sign": {"agree": 3, "disagree": 0, "too_close_to_tell": 2}, "on_each_pair's_order": {"agree": 7, "disagree": 2, "too_close_to_tell": 1}, "mean_difference": 0.18, "mean_absolute_difference_as_percent_of_the_mean_size": 103.1, "mean_absolute_difference_in_changes_between_members_as_percent_of_their_mean_size": 90.5}, "rev-vdW-DF2 against r²SCAN+rVV10": {"on_each_member's_sign": {"agree": 4, "disagree": 0, "too_close_to_tell": 1}, "on_each_pair's_order": {"agree": 6, "disagree": 2, "too_close_to_tell": 2}, "mean_difference": 0.21, "mean_absolute_difference_as_percent_of_the_mean_size": 78.6, "mean_absolute_difference_in_changes_between_members_as_percent_of_their_mean_size": 62.5}}}, {"quantity": "energy per atom over the bulk metal, in eV", "methods_and_checks": ["Slab DFT in our DFT code, on the lowest flat and heaped clusters that a search with learned potentials and DFT found. Each semilocal method relaxed those, and any hybrid's or VASP's values are single points. A positive binding is a gain. One that breaks or much stretches a bond of the slab counts as reacted, and is used only where no other was found, or where most clusters react. A cluster is heaped if an atom sits on top of others, or stands over 1.2 Å above one and clearly further from the slab, so an upright one counts. Any other is called flat, and can be tilted, puckered or even three-dimensional. Either may be a saddle. This method missed our own marks against measurements. In r²SCAN+rVV10, dimers' binding on metals had a median error of 47% (0.09 eV; always guessing the measured median gives 34%), too strong in 6 of 14, with the right sign in 10 of 11 changes over 0.1 eV. Lone atoms' binding, nearly all on metals, had a median error of 26% (0.53 eV; always guessing the measured median gives 15%), too strong in 21 of 26, with the right sign in 48 of 62 changes over 0.1 eV. Whether the flat cluster of six is the lower gave the observed wetting in 50 of 59 pairs, and wrongly said 'wets' in 9 and 'does not wet' in 0, while guessing that metals alone are wetted gets 50. No nitride, silica or passivated face was among these. The search can miss a form's lowest cluster, and the slab, its mesh or a sheet's cell can be too small. A search of twice the effort from another seed, on 25 random pairs whose surface mostly stays intact, ended over 0.1 eV lower for 8 of 129 structures and as much higher for 1 (by at most 1.2 eV, or 11% of that one's binding against free atoms). It found 6 forms that the first hadn't, and missed 3. With a denser mesh (and a metal one layer thicker) or a wider sheet, the binding per atom of 12 clusters of four against free atoms moved by at most 0.09 eV (2%). Heaped less flat moved by at most 0.11 eV (10% of its mean size), but for one case whose new search missed the lowest heap, by 2.0 eV."], "members": [{"member": "2 atoms", "note": "Its flat form's atoms differ in height by 1.3 Å, so that form isn't a level layer. Its heaped form reaches 1.2 Å deeper than the flat one, into the surface or a hollow of it, and so isn't a mound on top. Its own record lists doubts.", "r²SCAN+rVV10": 1.65, "PBEsol": 1.45, "rev-vdW-DF2": 1.44}, {"member": "3 atoms", "note": "Its heaped form reaches 1.5 Å deeper than the flat one, into the surface or a hollow of it, and so isn't a mound on top. Its own record lists doubts.", "r²SCAN+rVV10": 1.53, "PBEsol": 1.53, "rev-vdW-DF2": 1.43}, {"member": "4 atoms", "note": "Its flat form's atoms differ in height by 1.1 Å, so that form isn't a level layer. Its own record lists doubts.", "r²SCAN+rVV10": 1.74, "PBEsol": 1.68, "rev-vdW-DF2": 1.55}, {"member": "5 atoms", "note": "Its flat form's atoms differ in height by 1.1 Å, so that form isn't a level layer. Its own record lists doubts.", "r²SCAN+rVV10": 1.76, "PBEsol": 1.76, "rev-vdW-DF2": 1.63}, {"member": "6 atoms", "note": "Its flat form's atoms differ in height by 1.6 Å, so that form isn't a level layer. Its own record lists doubts.", "r²SCAN+rVV10": 1.85, "PBEsol": 1.76, "rev-vdW-DF2": 1.69}], "agreement": {"margin": 0.04, "all methods": {"on_each_member's_sign": {"agree": 5, "disagree": 0}, "on_each_pair's_order": {"agree": 7, "disagree": 1, "too_close_to_tell": 2}}, "PBEsol against r²SCAN+rVV10": {"on_each_member's_sign": {"agree": 5, "disagree": 0}, "on_each_pair's_order": {"agree": 7, "disagree": 1, "too_close_to_tell": 2}, "mean_difference": -0.07, "mean_absolute_difference_as_percent_of_the_mean_size": 4.1, "mean_absolute_difference_in_changes_between_members_as_percent_of_their_mean_size": 65.3}, "rev-vdW-DF2 against r²SCAN+rVV10": {"on_each_member's_sign": {"agree": 5, "disagree": 0}, "on_each_pair's_order": {"agree": 8, "disagree": 0, "too_close_to_tell": 2}, "mean_difference": -0.158, "mean_absolute_difference_as_percent_of_the_mean_size": 9.3, "mean_absolute_difference_in_changes_between_members_as_percent_of_their_mean_size": 37.3}}}]}